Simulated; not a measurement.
{"material": "Cmcm ScGe₂(010) on Pnma Ba₃GeO(010)", "family": "metals on semiconductors and insulators", "design": {"substrate": "Ba3GeO", "film": "ScGe2", "fit": 1}, "method": "One abrupt interface between two stoichiometric slabs in vacuum, at 0 K, with the film strained to the substrate. Indices are on the axes of each space group's standard setting. Each crystal was relaxed beforehand in r²SCAN+rVV10 in VASP. The learned potential PET-MAD ranked its faces and endings, and with D3 chose the arrangement, and but for magnetic metals and some other magnets set the film's thinning and inner displacements and each slab's far face, which DFT holds as they are. r²SCAN+rVV10 in our DFT code (PAW, 480 eV, dipole correction) relaxed up to 6 Å on each side of the interface, and the same atoms of each slab alone, for up to three pairs of endings. The values are those of the pair with the highest work of separation less the cost of its two cuts, which is the potential's less what the bare slabs gain in DFT. Band edges are those of the unstrained bulk crystals in HSE06, plus any spin–orbit shift from r²SCAN in VASP, lined up by the atoms' potentials in each slab's middle, and followed to the interface along any field there.", "check_against_measurements": {"summary": "The barriers were compared with published measurements on 249 pairs, whatever face was measured and with a pair's two barriers related by its measured gap, and were 0.45 eV off for electrons and 0.53 for holes (root mean square), with the largest misses on wide gaps. Their differences between two substrates under one metal beat predicting none, though for electrons only narrowly without the gaps of over 5 eV, but those between two metals on one substrate didn't: they were 0.44 eV off against 0.38, though 70% of those measured at 0.2 eV or more had the right sign. The works were compared with those of 62 pairs, mostly from liquid drops on ceramics or glass and then raised by 28% (the median by which the solid metals' calculated surface energies exceed their liquids' measured surface tensions), and were 0.76 J/m² too high on average, most of all on nitrides, SiC and diamond, and their differences were worse than predicting none (1.04 against 0.54 J/m²). The dipole is unchecked. Where two metals' barriers were calculated to differ by 0.65 eV or more, the measured difference was typically a third of that, so a ranking of metals is the calculation's, and may not hold in real contacts. The 25 electron barriers that were calculated at 0.6 eV or less, with 1.5 eV or more for holes, were 0.5 eV too low on average. About a fifth of the library was added after this comparison: most of its magnets, ordered alloys and semimetals, every crystal of over 24 atoms, and those with Pr, Nd or a noble gas. Eleven electron barriers with those metals, seven of them Cr's, were then 0.77 eV off, or 0.43 without Cr on BN, which was 2.2 eV too low. Three more were stopped unfinished.", "properties": {"electron barrier": {"bar": "missed, with an error in a change of substrate of 0.63 eV, against a bar of 0.40 and 1.31 for predicting no change", "least_change_taken_as_resolved": "0.65 eV"}, "hole barrier": {"bar": "missed, with an error in a change of substrate of 0.80 eV, against a bar of 0.40 and 1.71 for predicting no change", "least_change_taken_as_resolved": "0.8 eV"}}, "failed": {"a barrier's change between two metals on one substrate": "an error of 0.44 eV, against a bar of 0.40 and 0.38 for predicting no change", "work of separation": "an error in a change of 1.04 J/m², against a bar of 0.45 and 0.54 for predicting no change"}}, "known_limit": "Against measurements of liquid metals on crystals with a gap, this method's works of separation did worse than predicting no change. They are those of ideal, clean faces, and can be many times the measured ones, above all on diamond, SiC and nitrides.", "warnings": ["Nothing tests how far the two crystals would react in time, or whether this interface could be grown. Other faces, endings or oxygen contents can give very different values."], "caution": "Some of these results are doubtful; see the notes after them.", "substrate": {"formula": "Ba3GeO", "space_group": "Pnma", "lattice_lengths_A": [7.586, 10.701, 7.507], "face": "(010)", "cells_in_the_ending": 1, "outer_planes_before_relaxing": "O, Ba₂ at 0.4 Å, Ba₂Ge₂ at 2.7 Å (the cut goes through a plane of O₂, and leaves it partly filled, with O)", "on_the_relaxed_bare_face": "each element's outermost atom lies at a depth of 0.0 Å for O, 0.1 Å for Ba and 2.3 Å for Ge", "hse06_gap_eV": 0.58, "r2scan_rvv10_gap_without_spin_orbit_coupling_eV": 0.47, "spin_orbit_coupling_included": true, "bare_ionisation_energy_eV": 1.96, "bare_electron_affinity_eV": 1.38}, "film": {"formula": "ScGe2", "space_group": "Cmcm", "lattice_lengths_A": [3.868, 14.955, 3.777], "face": "(010)", "cells_in_the_ending": 1, "outer_planes_before_relaxing": "Ge₂, Sc at 2.2 Å, Ge at 2.9 Å", "on_the_relaxed_bare_face": "each element's outermost atom lies at a depth of 0.0 Å for Ge and 2.4 Å for Sc", "note": "The lattice lengths are the unstrained crystal's, and the bare levels the strained film's.", "bare_work_function_eV": 5.14}, "fit": "4 cells of ScGe₂(010) on 1 of Ba₃GeO(010), with [001] along [001], in 57.0 Å² and 98 atoms; the film is strained by −0.6% and −1.9% in the plane and +1.3% along its normal", "values": {"electron_barrier_eV": 0.67, "hole_barrier_eV": -0.09, "work_of_separation_J_per_m2": 1.26, "shortest_distance_across_A": 1.83, "interface_dipole_eV": 3.1}, "standard_errors": {"electron_barrier_eV": 0.2, "hole_barrier_eV": 0.2, "interface_dipole_eV": 0.2}, "definitions": {"electron_barrier_eV": "The substrate's conduction edge less the Fermi level.", "hole_barrier_eV": "The Fermi level less the substrate's valence edge.", "work_of_separation_J_per_m2": "The energy to part the interface into two relaxed slabs, with the film still strained.", "shortest_distance_across_A": "The shortest distance between an atom of the substrate and one of the film.", "interface_dipole_eV": "How far joining raises the film's levels against the substrate's, from where a common vacuum level puts them.", "standard_errors": "Rough allowances for tied endings, a field in a slab, charge in r²SCAN's bands or a semimetal's gap on the k-mesh. They aren't statistical, and leave out the method's own error."}, "search": ["the learned potential PET-MAD, with D3's dispersion, relaxed 32 placings of 2 pairs of endings, and has a work of separation of 1.08 J/m² for this one", "Ba₃GeO ends, before relaxing and in one cell of its face, in O, Ba₂ at 0.4 Å, Ba₂Ge₂ at 2.7 Å (the cut goes through a plane of O₂, and leaves it partly filled, with O)", "ScGe₂ ends, before relaxing and in one cell of its face, in Ge₂, Sc at 2.2 Å, Ge at 2.9 Å"], "other_endings": ["in the same DFT with ScGe₂ ending in Sc, Ge at 0.7 Å, Ge at 2.4 Å, which ranks 0.23 J/m² behind: electron barrier 0.44 eV, hole barrier 0.14 eV, dipole +0.92 eV and work of separation 1.04 J/m², with a bare work function of 2.73 eV for ScGe₂ and Sc–O nearest across (its joined cell's furthest atom, of Ba, moved 0.43 Å; less sure, for charge in r²SCAN's own bands)"], "bonding": "shortest distance across 1.83 Å (Ge–O, the film's atom first); contacts within 1.17 times their covalent radii and 0.7 Å of both atoms' shortest: Ge–O 1.8 per nm² at 1.83 Å, Ge–Ba 10.5 per nm² at 3.16–3.50 Å", "structure": {"cell_A": [[7.507, 0.0, 0.0], [0.0, 7.586, 0.0], [0.0, 0.0, 56.0]], "symbols": "O Ba Ba Ba Ba Ge Ge Ba Ba O O Ba Ba Ba Ba Ge Ge Ba Ba O O Ba Ba Ba Ba Ge Ge Ba Ba O O Ba Ba Ba Ba Ge Ge Ba Ba O O Ba Ba Ba Ba Ge Ge Ba Ba O Sc Ge Ge Sc Ge Ge Sc Ge Ge Sc Ge Ge Sc Ge Ge Sc Ge Ge Sc Ge Ge Sc Ge Ge Sc Ge Ge Sc Ge Ge Sc Ge Ge Sc Ge Ge Sc Ge Ge Sc Ge Ge Sc Ge Ge Sc Ge Ge", "substrate_atoms": 50, "positions_from_the_learned_potential_A": [[4.15, 3.68, 7.42], [5.69, 5.38, 7.59], [5.2, 1.67, 7.48], [0.66, 0.15, 9.74], [2.91, 3.92, 9.56], [7.21, 3.42, 9.72], [3.86, 7.31, 9.81], [5.33, 1.65, 11.97], [5.84, 5.4, 11.94], [0.06, 7.57, 12.3], [3.68, 3.78, 12.39], [2.14, 5.96, 12.79], [1.61, 2.16, 12.79], [6.97, 7.48, 15.06], [4.3, 3.69, 15.06], [0.07, 4.03, 15.06], [3.68, 0.24, 15.06], [1.61, 2.16, 17.33], [2.14, 5.96, 17.33], [3.75, 3.79, 17.74], [0.0, 0.0, 17.74], [5.9, 5.42, 18.14], [5.36, 1.63, 18.14], [0.54, 0.11, 20.41], [3.21, 3.9, 20.41], [7.44, 3.56, 20.41], [3.82, 7.35, 20.41], [5.36, 1.63, 22.69], [5.9, 5.42, 22.69], [0.0, 0.0, 23.09], [3.75, 3.79, 23.09], [2.14, 5.96, 23.49], [1.61, 2.16, 23.49], [6.97, 7.48, 25.76], [4.3, 3.69, 25.76], [0.07, 4.03, 25.76], [3.68, 0.24, 25.76], [1.61, 2.16, 28.04], [2.14, 5.96, 28.04], [3.71, 3.8, 28.34], [0.04, 0.0, 28.5], [5.83, 5.47, 28.85], [5.33, 1.7, 28.83], [0.71, 0.26, 31.22], [2.87, 4.11, 31.52], [7.31, 3.45, 30.89], [3.81, 7.29, 30.85], [5.09, 1.49, 33.26], [6.06, 5.29, 33.24], [4.06, 3.75, 33.75], [7.37, 1.84, 48.58], [5.5, 7.53, 48.31], [7.38, 7.53, 46.5], [5.5, 5.63, 45.74], [5.5, 7.53, 43.58], [7.38, 5.64, 43.53], [7.38, 7.53, 41.34], [5.5, 1.84, 40.61], [7.4, 5.64, 38.94], [5.51, 7.53, 38.32], [5.54, 5.69, 36.31], [7.35, 7.58, 35.62], [7.37, 5.64, 48.58], [5.5, 3.74, 48.31], [7.38, 3.74, 46.5], [5.5, 1.84, 45.74], [5.5, 3.74, 43.58], [7.38, 1.84, 43.53], [7.38, 3.74, 41.34], [5.5, 5.64, 40.61], [7.4, 1.84, 38.94], [5.53, 3.74, 38.32], [5.5, 1.86, 36.34], [7.38, 3.7, 35.92], [3.62, 1.84, 48.58], [1.74, 7.53, 48.31], [3.62, 7.53, 46.5], [1.75, 5.63, 45.74], [1.75, 7.53, 43.58], [3.62, 5.64, 43.53], [3.63, 7.53, 41.34], [1.75, 1.84, 40.61], [3.6, 5.63, 38.91], [1.73, 7.52, 38.12], [1.68, 5.64, 35.83], [3.63, 7.5, 35.94], [3.62, 5.64, 48.58], [1.74, 3.74, 48.31], [3.62, 3.74, 46.5], [1.75, 1.84, 45.74], [1.75, 3.74, 43.58], [3.62, 1.84, 43.53], [3.63, 3.74, 41.34], [1.75, 5.64, 40.61], [3.6, 1.85, 38.9], [1.72, 3.74, 38.15], [1.78, 1.82, 35.89], [3.7, 3.8, 35.57]], "relaxed_positions_A": [[4.15, 3.68, 7.42], [5.69, 5.38, 7.59], [5.2, 1.67, 7.48], [0.66, 0.15, 9.74], [2.91, 3.92, 9.56], [7.21, 3.42, 9.72], [3.86, 7.31, 9.81], [5.33, 1.65, 11.97], [5.84, 5.4, 11.94], [0.06, 7.57, 12.3], [3.68, 3.78, 12.39], [2.14, 5.96, 12.79], [1.61, 2.16, 12.79], [6.97, 7.48, 15.06], [4.3, 3.69, 15.06], [0.07, 4.03, 15.06], [3.68, 0.24, 15.06], [1.61, 2.16, 17.33], [2.14, 5.96, 17.33], [3.75, 3.79, 17.74], [0.0, 0.0, 17.74], [5.9, 5.42, 18.14], [5.36, 1.63, 18.14], [0.54, 0.11, 20.41], [3.21, 3.9, 20.41], [7.44, 3.56, 20.41], [3.82, 7.35, 20.41], [5.36, 1.63, 22.69], [5.9, 5.42, 22.69], [0.0, 0.0, 23.09], [3.75, 3.79, 23.09], [2.14, 5.96, 23.49], [1.61, 2.16, 23.49], [6.97, 7.48, 25.76], [4.3, 3.69, 25.76], [0.07, 4.03, 25.76], [3.68, 0.24, 25.76], [1.61, 2.16, 28.04], [2.14, 5.96, 28.04], [3.7, 3.81, 28.39], [0.05, 0.02, 28.51], [5.83, 5.51, 28.81], [5.38, 1.73, 28.81], [0.71, 0.21, 31.21], [2.92, 4.03, 31.39], [7.32, 3.48, 30.87], [3.84, 7.32, 30.84], [5.17, 1.58, 33.23], [5.97, 5.37, 33.17], [4.01, 3.78, 33.73], [7.36, 1.83, 48.66], [5.49, 7.52, 48.38], [7.37, 7.52, 46.57], [5.49, 5.62, 45.82], [5.49, 7.52, 43.65], [7.37, 5.62, 43.6], [7.37, 7.52, 41.41], [5.49, 1.83, 40.68], [7.39, 5.64, 39.01], [5.47, 7.52, 38.33], [5.59, 5.66, 36.31], [7.36, 7.57, 35.45], [7.36, 5.62, 48.66], [5.49, 3.73, 48.38], [7.37, 3.72, 46.57], [5.49, 1.83, 45.82], [5.49, 3.73, 43.65], [7.37, 1.83, 43.6], [7.37, 3.73, 41.41], [5.49, 5.62, 40.68], [7.39, 1.82, 39.01], [5.53, 3.73, 38.34], [5.59, 1.83, 36.35], [7.39, 3.7, 35.77], [3.61, 1.83, 48.66], [1.73, 7.52, 48.38], [3.61, 7.52, 46.57], [1.73, 5.62, 45.82], [1.74, 7.52, 43.65], [3.61, 5.62, 43.6], [3.61, 7.52, 41.41], [1.74, 1.83, 40.68], [3.58, 5.61, 38.98], [1.73, 7.51, 38.18], [1.69, 5.66, 35.93], [3.61, 7.49, 35.82], [3.61, 5.62, 48.66], [1.73, 3.73, 48.38], [3.61, 3.72, 46.57], [1.73, 1.83, 45.82], [1.74, 3.73, 43.65], [3.61, 1.83, 43.6], [3.61, 3.73, 41.41], [1.74, 5.62, 40.68], [3.59, 1.84, 38.97], [1.69, 3.73, 38.18], [1.75, 1.78, 35.96], [3.68, 3.84, 35.53]], "largest_force_eV_per_A": 0.041}, "notes_on_the_results": {"warnings": ["Ba₃GeO's bare levels, and so the dipole, are those of its partly filled plane, and may be far from a real surface's. So may the line-up, where the crystals hardly bond.", "The Fermi level has reached r²SCAN's own valence band, whose carriers hold it back, so the barriers are less sure. The edges are read just behind the relaxed atoms.", "A negative barrier's size isn't reliable, since the edges were corrected after the charge had settled, and the k-mesh misses the band's extremum. It means that there is little or no barrier, and that the other is about the gap."]}, "run_times": ["structure search with the learned potential PET-MAD and D3 (98 atoms): 167 s on 16 vCPUs (Intel Xeon).", "r²SCAN+rVV10 potentials and edges of a bulk crystal in our DFT code (20 atoms): 20 s on 16 vCPUs (Intel Xeon).", "HSE06 band edges of a bulk crystal in our DFT code (20 atoms): 7 s on 60 vCPUs (AMD EPYC).", "r²SCAN+rVV10 relaxation of a slab in our DFT code, 5 runs (48 to 98 atoms): 33 to 373 s each on 16 vCPUs (AMD EPYC).", "r²SCAN+rVV10 single point of a slab in our DFT code, 4 runs (48 to 98 atoms): 29 to 261 s each on 16 vCPUs (AMD EPYC).", "r²SCAN+rVV10 single point of a slab in our DFT code (50 atoms): 358 s on 16 vCPUs (Intel Xeon)."]}